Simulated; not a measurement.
{"material": "R-3m CdCN₂(11-20) on P-3m1 HfS₂(0001)", "family": "junctions of semiconductors and insulators", "design": {"substrate": "HfS2", "film": "CdCN2", "fit": 1}, "method": "One abrupt interface between two stoichiometric slabs in vacuum, at 0 K, with the film strained to the substrate. Indices are on the axes of each space group's standard setting. Each crystal was relaxed beforehand in r²SCAN+rVV10 in VASP. The learned potential PET-MAD ranked its faces and endings, and with D3 chose the arrangement, and but for magnetic metals and some other magnets set the film's thinning and inner displacements and each slab's far face, which DFT holds as they are. r²SCAN+rVV10 in our DFT code (PAW, 480 eV, dipole correction) relaxed up to 6 Å on each side of the interface, and the same atoms of each slab alone, for up to three pairs of endings. The values are those of the pair with the highest work of separation less the cost of its two cuts, which is the potential's less what the bare slabs gain in DFT. Band edges are those of the unstrained bulk crystals in HSE06, plus any spin–orbit shift from r²SCAN in VASP, lined up by the atoms' potentials in each slab's middle, and followed to the interface along any field there.", "check_against_measurements": {"summary": "The valence offsets were compared with published measurements on 103 pairs, whatever face was measured, and the conduction offsets on 40, many of them derived from measured gaps. They were 0.91 and 0.93 eV off (root mean square). Half of the valence offsets were within 0.38 eV, but 19 missed by over 1 eV, and the worst by 3.9 eV. Sorted afterwards, those with a face that is said to be made neutral by a partly filled plane, or with a warning of a field, did no better than predicting no change, and those with a gap of over 6 eV were about 1.2 eV off. The work and the dipole are unchecked. About a fifth of the library was added after this comparison: most of its magnets, ordered alloys and semimetals, every crystal of over 24 atoms, and those with Pr, Nd or a noble gas.", "properties": {"valence offset": {"bar": "missed, with a mean error in a change of 0.92 eV, against a bar of 0.35 and 1.76 for predicting no change", "least_change_taken_as_resolved": "0.95 eV"}, "conduction offset": {"bar": "missed, with a mean error in a change of 0.70 eV, against a bar of 0.35 and 1.42 for predicting no change", "least_change_taken_as_resolved": "0.95 eV"}}}, "known_limit": "Our DFT code often warns that a k-mesh, which is shifted off Γ, lacks the crystal's symmetry. For 107 bulk crystals with that warning, the HSE06 gaps were within 0.1 eV of VASP's. Its effect on the slabs is untested.", "warnings": ["Nothing tests how far the two crystals would react in time, or whether this interface could be grown. Other faces, endings or oxygen contents can give very different values."], "substrate": {"formula": "HfS2", "space_group": "P-3m1", "lattice_lengths_A": [3.63, 3.63, 5.885], "face": "(0001)", "cells_in_the_ending": 1, "outer_planes_before_relaxing": "S, Hf at 1.4 Å, S at 2.9 Å", "on_the_relaxed_bare_face": "each element's outermost atom lies at a depth of 0.0 Å for S and 1.4 Å for Hf", "hse06_gap_eV": 1.85, "r2scan_rvv10_gap_without_spin_orbit_coupling_eV": 1.33, "spin_orbit_coupling_included": true, "bare_ionisation_energy_eV": 6.81, "bare_electron_affinity_eV": 4.96}, "film": {"formula": "CdCN2", "space_group": "R-3m", "lattice_lengths_A": [3.533, 3.533, 14.586], "face": "(11-20)", "cells_in_the_ending": 1, "outer_planes_before_relaxing": "CdCN₂, CdCN₂ at 1.8 Å", "on_the_relaxed_bare_face": "each element's outermost atom lies at a depth of 0.0 Å for C, 0.0 Å for N and 0.1 Å for Cd", "note": "The lattice lengths are the unstrained crystal's, and the bare levels the strained film's.", "hse06_gap_eV": 3.6, "r2scan_rvv10_gap_without_spin_orbit_coupling_eV": 2.73, "spin_orbit_coupling_included": true, "bare_ionisation_energy_eV": 5.55, "bare_electron_affinity_eV": 1.96}, "fit": "3 cells of CdCN₂(11-20) on 8 of HfS₂(0001), with [1-100] along [1-100], in 91.3 Å² and 228 atoms; the film is strained by +2.7% and −0.5% in the plane and −1.2% along its normal", "values": {"valence_offset_eV": 1.11, "conduction_offset_eV": 2.86, "work_of_separation_J_per_m2": 0.34, "shortest_distance_across_A": 2.8, "interface_dipole_eV": -0.14, "alignment": "staggered (type II), with the lower conduction edge in HfS₂ and the higher valence edge in CdCN₂"}, "standard_errors": {}, "definitions": {"valence_offset_eV": "The film's valence edge less the substrate's.", "conduction_offset_eV": "The film's conduction edge less the substrate's.", "work_of_separation_J_per_m2": "The energy to part the interface into two relaxed slabs, with the film still strained.", "shortest_distance_across_A": "The shortest distance between an atom of the substrate and one of the film.", "interface_dipole_eV": "How far joining raises the film's levels against the substrate's, from where a common vacuum level puts them."}, "search": ["the learned potential PET-MAD, with D3's dispersion, relaxed 32 placings, and has a work of separation of 0.46 J/m² for this one", "HfS₂ ends, before relaxing and in one cell of its face, in S, Hf at 1.4 Å, S at 2.9 Å", "CdCN₂ ends, before relaxing and in one cell of its face, in CdCN₂, CdCN₂ at 1.8 Å"], "other_endings": [], "bonding": "shortest distance across 2.80 Å (Cd–S, the film's atom first); contacts within 1.17 times their covalent radii and 0.7 Å of both atoms' shortest: Cd–S 1.1 per nm² at 2.80 Å", "structure": {"cell_A": [[0.0, 6.287, 0.0], [-14.519, 0.0, 0.0], [0.0, 0.0, 53.76]], "symbols": "S Hf S S Hf S S Hf S S Hf S S Hf S S Hf S S Hf S S Hf S S Hf S S Hf S S Hf S S Hf S S Hf S S Hf S S Hf S S Hf S S Hf S S Hf S S Hf S S Hf S S Hf S S Hf S S Hf S S Hf S S Hf S S Hf S S Hf S S Hf S S Hf S S Hf S S Hf S S Hf S Cd C N N Cd C N N Cd C N N Cd C N N Cd C N N Cd C N N Cd C N N Cd C N N Cd C N N Cd C N N Cd C N N Cd C N N Cd C N N Cd C N N Cd C N N Cd C N N Cd C N N Cd C N N Cd C N N Cd C N N Cd C N N Cd C N N Cd C N N Cd C N N Cd C N N Cd C N N Cd C N N Cd C N N Cd C N N Cd C N N Cd C N N Cd C N N Cd C N N", "substrate_atoms": 96, "positions_from_the_learned_potential_A": [[-9.08, 1.04, 6.61], [-10.89, 6.27, 8.04], [-10.89, 2.09, 9.48], [-9.07, 1.05, 12.49], [-10.89, -0.0, 13.92], [-10.89, 2.1, 15.36], [-9.07, 1.05, 18.37], [-10.89, -0.0, 19.81], [-10.89, 2.1, 21.25], [-9.06, 1.05, 24.25], [-10.88, 6.27, 25.65], [-10.88, 2.1, 27.12], [-10.89, 4.18, 6.61], [-12.71, 3.13, 8.04], [-12.71, 5.23, 9.48], [-10.89, 4.19, 12.49], [-12.7, 3.14, 13.92], [-12.7, 5.24, 15.36], [-10.89, 4.19, 18.37], [-12.7, 3.14, 19.81], [-12.7, 5.24, 21.25], [-10.89, 4.18, 24.24], [-12.72, 3.17, 25.68], [-12.69, 5.27, 27.09], [-5.45, 1.04, 6.61], [-7.27, 6.27, 8.04], [-7.26, 2.09, 9.48], [-5.44, 1.05, 12.49], [-7.26, -0.0, 13.92], [-7.26, 2.1, 15.36], [-5.44, 1.05, 18.37], [-7.26, -0.0, 19.81], [-7.26, 2.1, 21.25], [-5.46, 1.02, 24.23], [-7.27, 0.0, 25.71], [-7.24, 2.12, 27.13], [-7.26, 4.18, 6.61], [-9.08, 3.13, 8.04], [-9.08, 5.23, 9.48], [-7.26, 4.19, 12.49], [-9.07, 3.14, 13.92], [-9.07, 5.24, 15.36], [-7.26, 4.19, 18.37], [-9.07, 3.14, 19.81], [-9.07, 5.24, 21.25], [-7.25, 4.21, 24.23], [-9.04, 3.15, 25.66], [-9.08, 5.22, 27.1], [-1.82, 1.04, 6.61], [-3.64, 6.27, 8.04], [-3.63, 2.09, 9.48], [-1.81, 1.05, 12.49], [-3.63, 6.29, 13.92], [-3.63, 2.1, 15.36], [-1.81, 1.05, 18.37], [-3.63, 6.29, 19.81], [-3.63, 2.1, 21.25], [-1.8, 1.06, 24.24], [-3.62, 0.02, 25.65], [-3.63, 2.1, 27.04], [-3.63, 4.18, 6.61], [-5.45, 3.13, 8.04], [-5.45, 5.23, 9.48], [-3.63, 4.19, 12.49], [-5.44, 3.14, 13.92], [-5.44, 5.24, 15.36], [-3.63, 4.19, 18.37], [-5.44, 3.14, 19.81], [-5.44, 5.24, 21.25], [-3.6, 4.2, 24.23], [-5.43, 3.13, 25.61], [-5.42, 5.21, 27.13], [-12.71, 1.04, 6.61], [-0.01, 6.27, 8.04], [-0.0, 2.09, 9.48], [-12.7, 1.05, 12.49], [0.0, 0.0, 13.92], [-0.0, 2.1, 15.36], [-12.7, 1.05, 18.37], [0.0, 0.0, 19.81], [-0.0, 2.1, 21.25], [-12.69, 1.08, 24.24], [-14.49, 0.02, 25.66], [-14.51, 2.1, 27.15], [-0.0, 4.18, 6.61], [-1.82, 3.13, 8.04], [-1.82, 5.23, 9.48], [-0.0, 4.19, 12.49], [-1.81, 3.14, 13.92], [-1.81, 5.24, 15.36], [-0.0, 4.19, 18.37], [-1.81, 3.14, 19.81], [-1.81, 5.24, 21.25], [-0.0, 4.2, 24.25], [-1.81, 3.14, 25.69], [-1.81, 5.28, 27.14], [-10.84, 2.11, 46.93], [-8.42, 0.02, 47.15], [-9.61, 0.3, 47.13], [-7.22, 6.03, 47.15], [-10.84, 5.26, 45.56], [-8.43, 3.16, 45.37], [-9.64, 3.29, 45.35], [-7.21, 3.03, 45.37], [-10.85, 2.11, 43.63], [-8.43, 0.02, 43.69], [-9.66, 0.06, 43.69], [-7.21, 6.26, 43.71], [-10.86, 5.26, 41.95], [-8.44, 3.16, 41.95], [-9.66, 3.2, 41.95], [-7.21, 3.12, 41.95], [-10.86, 2.11, 40.2], [-8.44, 0.02, 40.2], [-9.66, 0.06, 40.2], [-7.21, 6.26, 40.21], [-10.86, 5.26, 38.46], [-8.44, 3.16, 38.46], [-9.66, 3.2, 38.46], [-7.21, 3.12, 38.46], [-10.86, 2.11, 36.71], [-8.44, 0.02, 36.71], [-9.66, 0.06, 36.71], [-7.21, 6.26, 36.72], [-10.86, 5.26, 34.97], [-8.44, 3.16, 34.97], [-9.66, 3.2, 34.97], [-7.21, 3.12, 34.97], [-10.86, 2.11, 33.24], [-8.44, 0.02, 33.26], [-9.67, 0.05, 33.27], [-7.21, 6.29, 33.25], [-10.86, 5.26, 31.42], [-8.43, 3.18, 31.52], [-9.66, 3.24, 31.55], [-7.21, 3.12, 31.51], [-5.99, 4.25, 29.82], [-8.43, 0.04, 29.92], [-9.63, 0.26, 29.95], [-7.22, 6.1, 29.9], [-1.16, 0.02, 46.93], [-13.26, 4.21, 47.15], [-14.45, 4.49, 47.13], [-12.06, 3.93, 47.15], [-1.16, 3.16, 45.56], [-13.27, 1.06, 45.37], [-14.48, 1.19, 45.35], [-12.05, 0.94, 45.37], [-1.17, 0.02, 43.63], [-13.27, 4.21, 43.69], [-14.5, 4.25, 43.69], [-12.05, 4.17, 43.71], [-1.18, 3.16, 41.95], [-13.28, 1.06, 41.95], [-14.5, 1.11, 41.95], [-12.05, 1.02, 41.95], [-1.18, 0.02, 40.2], [-13.28, 4.21, 40.2], [-14.5, 4.25, 40.2], [-12.05, 4.17, 40.21], [-1.18, 3.16, 38.46], [-13.28, 1.06, 38.46], [-14.5, 1.11, 38.46], [-12.05, 1.02, 38.46], [-1.18, 0.02, 36.71], [-13.28, 4.21, 36.71], [-14.5, 4.25, 36.71], [-12.05, 4.17, 36.72], [-1.18, 3.16, 34.97], [-13.28, 1.06, 34.97], [-14.5, 1.11, 34.97], [-12.05, 1.02, 34.97], [-1.18, 0.01, 33.23], [-13.28, 4.2, 33.26], [-14.51, 4.23, 33.25], [-12.05, 4.18, 33.26], [-1.18, 3.14, 31.4], [-13.29, 1.05, 31.52], [-14.51, 1.11, 31.51], [-12.06, 1.0, 31.54], [-10.86, 2.12, 29.87], [-13.28, 4.2, 29.91], [-14.49, 4.42, 29.89], [-12.08, 3.98, 29.94], [-6.0, 4.21, 46.93], [-3.58, 2.12, 47.15], [-4.78, 2.39, 47.13], [-2.38, 1.84, 47.15], [-6.0, 1.07, 45.56], [-3.59, 5.26, 45.37], [-4.8, 5.38, 45.35], [-2.37, 5.13, 45.37], [-6.01, 4.21, 43.63], [-3.59, 2.11, 43.69], [-4.82, 2.15, 43.69], [-2.37, 2.07, 43.71], [-6.02, 1.06, 41.95], [-3.6, 5.26, 41.95], [-4.82, 5.3, 41.95], [-2.37, 5.21, 41.95], [-6.02, 4.21, 40.2], [-3.6, 2.11, 40.2], [-4.82, 2.15, 40.2], [-2.37, 2.07, 40.21], [-6.02, 1.06, 38.46], [-3.6, 5.26, 38.46], [-4.82, 5.3, 38.46], [-2.37, 5.21, 38.46], [-6.02, 4.21, 36.71], [-3.6, 2.11, 36.71], [-4.82, 2.15, 36.71], [-2.37, 2.07, 36.72], [-6.02, 1.06, 34.97], [-3.6, 5.26, 34.97], [-4.82, 5.3, 34.97], [-2.37, 5.21, 34.97], [-6.02, 4.22, 33.23], [-3.6, 2.11, 33.26], [-4.83, 2.15, 33.26], [-2.37, 2.08, 33.25], [-6.02, 1.09, 31.41], [-3.6, 5.26, 31.54], [-4.82, 5.35, 31.54], [-2.38, 5.16, 31.53], [-1.2, 6.27, 29.82], [-3.6, 2.11, 29.92], [-4.79, 2.39, 29.93], [-2.4, 1.85, 29.91]], "relaxed_positions_A": [[-9.08, 1.04, 6.61], [-10.89, 6.27, 8.04], [-10.89, 2.09, 9.48], [-9.07, 1.05, 12.49], [-10.89, 0.0, 13.92], [-10.89, 2.1, 15.36], [-9.07, 1.05, 18.37], [-10.89, 0.0, 19.81], [-10.89, 2.1, 21.25], [-9.06, 1.05, 24.24], [-10.89, 6.28, 25.64], [-10.88, 2.1, 27.11], [-10.89, 4.18, 6.61], [-12.71, 3.13, 8.04], [-12.71, 5.23, 9.48], [-10.89, 4.19, 12.49], [-12.7, 3.14, 13.92], [-12.7, 5.24, 15.36], [-10.89, 4.19, 18.37], [-12.7, 3.14, 19.81], [-12.7, 5.24, 21.25], [-10.89, 4.18, 24.23], [-12.72, 3.17, 25.67], [-12.69, 5.26, 27.09], [-5.45, 1.04, 6.61], [-7.27, 6.27, 8.04], [-7.26, 2.09, 9.48], [-5.44, 1.05, 12.49], [-7.26, 0.0, 13.92], [-7.26, 2.1, 15.36], [-5.44, 1.05, 18.37], [-7.26, 0.0, 19.81], [-7.26, 2.1, 21.25], [-5.47, 1.02, 24.23], [-7.27, 0.0, 25.72], [-7.25, 2.12, 27.13], [-7.26, 4.18, 6.61], [-9.08, 3.13, 8.04], [-9.08, 5.23, 9.48], [-7.26, 4.19, 12.49], [-9.07, 3.14, 13.92], [-9.07, 5.24, 15.36], [-7.26, 4.19, 18.37], [-9.07, 3.14, 19.81], [-9.07, 5.24, 21.25], [-7.25, 4.21, 24.23], [-9.05, 3.16, 25.65], [-9.09, 5.22, 27.1], [-1.82, 1.04, 6.61], [-3.64, 6.27, 8.04], [-3.63, 2.09, 9.48], [-1.81, 1.05, 12.49], [-3.63, 6.29, 13.92], [-3.63, 2.1, 15.36], [-1.81, 1.05, 18.37], [-3.63, 6.29, 19.81], [-3.63, 2.1, 21.25], [-1.79, 1.06, 24.22], [-3.62, 0.02, 25.62], [-3.63, 2.09, 27.03], [-3.63, 4.18, 6.61], [-5.45, 3.13, 8.04], [-5.45, 5.23, 9.48], [-3.63, 4.19, 12.49], [-5.44, 3.14, 13.92], [-5.44, 5.24, 15.36], [-3.63, 4.19, 18.37], [-5.44, 3.14, 19.81], [-5.44, 5.24, 21.25], [-3.61, 4.2, 24.21], [-5.44, 3.14, 25.62], [-5.41, 5.22, 27.12], [-12.71, 1.04, 6.61], [-0.01, 6.27, 8.04], [-0.0, 2.09, 9.48], [-12.7, 1.05, 12.49], [0.0, 0.0, 13.92], [0.0, 2.1, 15.36], [-12.7, 1.05, 18.37], [0.0, 0.0, 19.81], [0.0, 2.1, 21.25], [-12.69, 1.07, 24.23], [-14.5, 0.02, 25.66], [-14.52, 2.11, 27.13], [-0.0, 4.18, 6.61], [-1.82, 3.13, 8.04], [-1.82, 5.23, 9.48], [0.0, 4.19, 12.49], [-1.81, 3.14, 13.92], [-1.81, 5.24, 15.36], [0.0, 4.19, 18.37], [-1.81, 3.14, 19.81], [-1.81, 5.24, 21.25], [-0.0, 4.2, 24.24], [-1.81, 3.15, 25.67], [-1.82, 5.27, 27.12], [-10.84, 2.12, 46.96], [-8.41, 0.02, 47.18], [-9.61, 0.3, 47.16], [-7.21, 6.03, 47.18], [-10.84, 5.26, 45.6], [-8.42, 3.16, 45.4], [-9.64, 3.29, 45.38], [-7.2, 3.04, 45.4], [-10.85, 2.11, 43.66], [-8.43, 0.02, 43.73], [-9.66, 0.06, 43.72], [-7.2, 6.26, 43.74], [-10.85, 5.26, 41.98], [-8.43, 3.16, 41.98], [-9.66, 3.2, 41.98], [-7.21, 3.12, 41.98], [-10.85, 2.11, 40.23], [-8.43, 0.02, 40.23], [-9.66, 0.06, 40.23], [-7.21, 6.26, 40.24], [-10.85, 5.26, 38.49], [-8.43, 3.16, 38.49], [-9.66, 3.2, 38.49], [-7.21, 3.12, 38.49], [-10.85, 2.11, 36.74], [-8.43, 0.02, 36.74], [-9.66, 0.06, 36.74], [-7.21, 6.26, 36.75], [-10.85, 5.26, 35.0], [-8.43, 3.16, 35.0], [-9.66, 3.2, 35.0], [-7.21, 3.12, 35.0], [-10.86, 2.11, 33.28], [-8.44, 0.02, 33.27], [-9.67, 0.04, 33.27], [-7.21, 6.29, 33.27], [-10.86, 5.26, 31.46], [-8.43, 3.17, 31.55], [-9.66, 3.22, 31.55], [-7.21, 3.13, 31.54], [-6.0, 4.24, 29.9], [-8.43, 0.03, 29.91], [-9.63, 0.27, 29.93], [-7.22, 6.09, 29.9], [-1.16, 0.02, 46.96], [-13.25, 4.21, 47.18], [-14.45, 4.49, 47.16], [-12.05, 3.94, 47.18], [-1.16, 3.16, 45.6], [-13.26, 1.07, 45.4], [-14.48, 1.19, 45.38], [-12.04, 0.94, 45.4], [-1.17, 0.02, 43.66], [-13.27, 4.21, 43.73], [-14.5, 4.25, 43.72], [-12.04, 4.17, 43.74], [-1.17, 3.16, 41.98], [-13.27, 1.07, 41.98], [-14.5, 1.11, 41.98], [-12.05, 1.02, 41.98], [-1.17, 0.02, 40.23], [-13.27, 4.21, 40.23], [-14.5, 4.25, 40.23], [-12.05, 4.17, 40.24], [-1.17, 3.16, 38.49], [-13.27, 1.07, 38.49], [-14.5, 1.11, 38.49], [-12.05, 1.02, 38.49], [-1.17, 0.02, 36.74], [-13.27, 4.21, 36.74], [-14.5, 4.25, 36.74], [-12.05, 4.17, 36.75], [-1.17, 3.16, 35.0], [-13.27, 1.07, 35.0], [-14.5, 1.11, 35.0], [-12.05, 1.02, 35.0], [-1.17, 0.01, 33.28], [-13.27, 4.2, 33.27], [-14.5, 4.22, 33.26], [-12.05, 4.19, 33.28], [-1.17, 3.14, 31.45], [-13.28, 1.05, 31.54], [-14.5, 1.1, 31.54], [-12.05, 1.01, 31.55], [-10.86, 2.12, 29.91], [-13.29, 4.2, 29.91], [-14.5, 4.43, 29.89], [-12.08, 3.97, 29.95], [-6.0, 4.21, 46.96], [-3.57, 2.12, 47.18], [-4.77, 2.39, 47.16], [-2.37, 1.84, 47.18], [-6.0, 1.07, 45.6], [-3.58, 5.26, 45.4], [-4.8, 5.39, 45.38], [-2.37, 5.13, 45.4], [-6.01, 4.21, 43.66], [-3.59, 2.11, 43.73], [-4.82, 2.16, 43.72], [-2.36, 2.07, 43.74], [-6.01, 1.07, 41.98], [-3.59, 5.26, 41.98], [-4.82, 5.3, 41.98], [-2.37, 5.22, 41.98], [-6.01, 4.21, 40.23], [-3.59, 2.11, 40.23], [-4.82, 2.16, 40.23], [-2.37, 2.07, 40.24], [-6.01, 1.07, 38.49], [-3.59, 5.26, 38.49], [-4.82, 5.3, 38.49], [-2.37, 5.22, 38.49], [-6.01, 4.21, 36.74], [-3.59, 2.11, 36.74], [-4.82, 2.16, 36.74], [-2.37, 2.07, 36.75], [-6.01, 1.07, 35.0], [-3.59, 5.26, 35.0], [-4.82, 5.3, 35.0], [-2.37, 5.22, 35.0], [-6.02, 4.22, 33.28], [-3.6, 2.11, 33.28], [-4.82, 2.14, 33.27], [-2.37, 2.08, 33.28], [-6.02, 1.08, 31.45], [-3.6, 5.26, 31.56], [-4.82, 5.34, 31.56], [-2.37, 5.18, 31.56], [-1.2, 6.27, 29.89], [-3.6, 2.12, 29.93], [-4.8, 2.39, 29.93], [-2.4, 1.84, 29.93]], "largest_force_eV_per_A": 0.011}, "run_times": ["structure search with the learned potential PET-MAD and D3 (228 atoms): 454 s on 16 vCPUs (Intel Xeon).", "r²SCAN+rVV10 potentials and edges of a bulk crystal in our DFT code, 2 runs (3 to 4 atoms): 4 to 5 s each on 16 vCPUs (AMD EPYC).", "HSE06 band edges of a bulk crystal in our DFT code, 2 runs (3 to 4 atoms): 6 to 8 s each on 16 vCPUs (AMD EPYC).", "r²SCAN+rVV10 relaxation of a slab in our DFT code, 3 runs (96 to 228 atoms): 46 to 895 s each on 16 vCPUs (AMD EPYC, Intel Xeon).", "r²SCAN+rVV10 single point of a slab in our DFT code, 3 runs (96 to 228 atoms): 38 to 375 s each on 16 vCPUs (AMD EPYC, Intel Xeon)."]}